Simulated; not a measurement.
{"series": "Pairs of N on a site of O with a defect on a site of O in polar Hf0.5Zr0.5O2 with its cations ordered, at the charge +2", "what_changes": "the partner", "about": "These values are gathered from the members' own records, and the series may have further members that aren't given here. A pair of members is compared in the methods that have both. The methods disagree on it if two put it in opposite orders, each by more than any stated margin, and it's otherwise too close to tell if one is within that margin. Signs are counted likewise. A percentage is null where the mean size is within the margin. Agreement between methods doesn't show that they're right.", "quantities": [{"quantity": "the relaxation volume with the Fermi level tied to the conduction band's edge, in Å³", "methods_and_checks": ["Plane-wave PAW DFT, from supercells' stresses, with each method on its own lattice. Against measurements, and as a share of their mean size, HSE06 missed the volumes of 12 dopants in Si, Ge, GaAs and diamond by 20% on average, the pressure shifts of 16 levels in Si, Ge, GaAs and InP by 19%, and the traceless dipoles of 6 defects in Si and diamond by 26%, with every clear sign right. Most of those levels' shifts are largely the band's own. No other host was checked, and so no oxide or nitride."], "members": [{"member": "F on a site of O", "HSE06": 9.4, "DD-r²SCAN": 9.7, "r²SCAN": 9.9}, {"member": "N on a site of O", "HSE06": 11.5, "DD-r²SCAN": 11.6, "r²SCAN": 12.0}], "agreement": {"margin": 0.7, "all methods": {"on_each_member's_sign": {"agree": 2, "disagree": 0}, "on_each_pair's_order": {"agree": 1, "disagree": 0}}, "DD-r²SCAN against HSE06": {"on_each_member's_sign": {"agree": 2, "disagree": 0}, "on_each_pair's_order": {"agree": 1, "disagree": 0}, "mean_difference": 0.2, "mean_absolute_difference_as_percent_of_the_mean_size": 1.9, "mean_absolute_difference_in_changes_between_members_as_percent_of_their_mean_size": 9.5}, "r²SCAN against HSE06": {"on_each_member's_sign": {"agree": 2, "disagree": 0}, "on_each_pair's_order": {"agree": 1, "disagree": 0}, "mean_difference": 0.5, "mean_absolute_difference_as_percent_of_the_mean_size": 4.8, "mean_absolute_difference_in_changes_between_members_as_percent_of_their_mean_size": 0.0}}}]}